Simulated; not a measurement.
{"formula": "La2Ir5B2", "space_group": "R-3m", "property": "plasma frequency and Fermi velocity", "method": {"name": "r²SCAN", "program": "The DFT code and BoltzTraP2 26.3.1", "known_error": "In our tests on 28 metals, its plasma frequencies missed the measured ones by 13% in the median and were mostly too high, most of all in the magnets Fe and FeSn, at 1.7 and 2.6 times the measured."}, "notes": ["BoltzTraP2 interpolated the bands from 4446 irreducible k-points. The sums over the Fermi surface are at 300 K, without spin–orbit coupling. The plasma frequency is Drude's, unscreened. All electrons are taken to have one mean free path λ, which isn't calculated. Correlations that make electrons heavier are left out."], "structure": {"cell": {"a": 5.547, "c": 31.901}, "sites": [["La", "6c", 0, 0, 0.3485], ["La", "6c", 0, 0, 0.4501], ["Ir", "3a", 0, 0, 0], ["Ir", "9d", 0.5, 0, 0.5], ["Ir", "18h", 0.1628, 0.8372, 0.9278], ["B", "6c", 0, 0, 0.1185], ["B", "6c", 0, 0, 0.2164]], "relaxed_in": "r²SCAN", "starting_structure": "a guess, made by putting other elements into another crystal's structure, and relaxing or resizing it with learned potentials"}, "values": {"plasma_frequency_eV": 2.74, "rms_fermi_velocity_1e5_m_per_s": 4.0, "resistivity_times_mean_free_path_1e-16_ohm_m2": 28.5, "lowest_plasma_frequency_eV": 2.47, "highest_plasma_frequency_eV": 3.2, "resistivity_times_mean_free_path_along_best_axis_1e-16_ohm_m2": 22.8, "resistivity_times_mean_free_path_along_worst_axis_1e-16_ohm_m2": 32.6}, "ground_state": {"method": "r²SCAN", "program": "dft", "energy_above_hull_meV_per_atom": 0, "magnetic_order": "none"}, "notes_on_the_results": {"notes": ["The plasma frequency is 2.47 eV in the ab plane and 3.20 along c, with a root mean square of 2.74. On their own k-mesh, these sums have 0.28 states per eV and atom at the Fermi level.", "The resistivity times λ is 32.6 × 10⁻¹⁶ Ω m² in the ab plane and 22.8 along c, with a harmonic mean of 28.5."]}, "run_times": {"this_property": ["r²SCAN single point with band energies, 16 runs (18 atoms, 196 k-points): from 13 s (bands at 42 k-points) to 66 s (bands at 889 k-points) on 16 vCPUs (AMD EPYC), summing to 13 min.", "BoltzTraP2, band interpolation and Boltzmann transport, 5 runs (18 atoms): from 3 s (5 bands, 42 irreducible k-points) to 14 s (7 bands, 1,572 irreducible k-points) on 4 vCPUs (Intel Xeon), summing to 29 s.", "BoltzTraP2, band interpolation and Boltzmann transport (18 atoms, 7 bands, 4,446 irreducible k-points): 84 s on 32 vCPUs (AMD EPYC).", "Together these used 4.2 vCPU-hours."]}}